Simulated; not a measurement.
{"formula": "ScMn6In6", "space_group": "Immm", "property": "altermagnetism and spin splitting", "method": {"name": "r²SCAN", "program": "dft", "known_error": "Its classing of a given order agreed with a second analysis for all 137 antiferromagnets in our tests, so it is as sure as the calculated order and structure."}, "notes": ["These values belong to the calculated collinear order, which may well not be the real one, and another order would have others.", "The remaining notes are on the crystal's structure and ground state.", "A non-collinear magnetic order, of which none was calculated, may be lower.", "r²SCAN can give a metal moments that are too large, or that the real one lacks, and can choose the wrong order.", "r²SCAN's large moments on Mn made several metals' volumes over 5% too large in our tests."], "values": {"is_altermagnet": false, "largest_spin_moment_within_a_sphere_μB": 3.85, "best_other_order_less_best_altermagnet_meV_per_magnetic_atom": -37}, "structure": {"cell": {"a": 5.586, "b": 9.444, "c": 9.582}, "sites": [["Sc", "2a", 0, 0, 0], ["Mn", "4h", 0, 0.2575, 0.5], ["Mn", "8k", 0.25, 0.25, 0.25], ["In", "4g", 0, 0.3234, 0], ["In", "4i", 0, 0, 0.336], ["In", "4j", 0.5, 0, 0.1678]], "relaxed_in": "r²SCAN", "starting_structure": "a guess, made by putting other elements into a known structure and scaling its cell"}, "ground_state": {"method": "r²SCAN", "program": "dft", "energy_above_hull_meV_per_atom": 21, "magnetic_order": "antiferromagnetic"}, "notes_on_the_results": {"notes": ["In the calculated order, spins are parallel out to 2.79 Å, and opposed in all of the Mn1–Mn1 pairs at 4.58 Å and in all of the Mn2–Mn2 pairs at 4.72 Å. An element's sites are numbered as they come in the structure. The real crystal's pattern can be another.", "It isn't an altermagnet, since a translation takes one spin's atoms to the other's, which makes the two spins' bands the same at every k-point. Of the orders that were searched, the best altermagnet lies 37 meV per Mn higher. That compares the best order of each sort on the structure and k-points of the search's rougher runs, and so leaves out what each gains by relaxing."]}}